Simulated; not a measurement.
{"formula": "BaPoO3", "space_group": "P2_1/m", "property": "band gap", "method": {"name": "HSE06, without phonons or spin–orbit coupling, but for the values that name the coupling", "program": "dft", "known_error": "We have no test against measurement on compounds of Po or At, and in our tests on 56 of Tl, Pb or Bi, HSE06 without spin–orbit coupling missed the measured gap by 0.5 eV on average, and was usually too wide."}, "notes": ["The change that spin–orbit coupling makes to the gap is from HSE06 made self-consistent with it.", "In our tests on 16 gaps under 4 eV, HSE06 with the coupling was 0.2 eV narrower than measured on average, and it can be 1 eV narrower in an ionic crystal.", "Coordinates of k are in the reciprocal axes of the conventional cell.", "The remaining notes are on the crystal's structure and ground state.", "Nearly all the compounds of Po from which the hull is built are copies of like elements' compounds, so a missing competing phase is likelier than usual."], "caution": "The crystal's structure or ground state is in some doubt; see the notes after the results.", "structure": {"cell": {"a": 4.36, "b": 6.264, "c": 7.338, "beta": 106.22}, "sites": [["Ba", "2e", 0.1711, 0.25, 0.3365], ["Po", "2e", 0.4236, 0.25, 0.8657], ["O", "2e", 0.9221, 0.25, 0.9004], ["O", "4f", 0.3319, 0.0137, 0.6776]], "relaxed_in": "r²SCAN", "starting_structure": "a guess, made by putting other elements into another crystal's structure, with its cell estimated from like compounds, by learned potentials and a fit to DFT's volumes"}, "values": {"band_gap_eV": 2.34, "gap_type": "indirect, but nearly direct", "valence_top_at": "zone-boundary point k = (0.5, 0, 0)", "conduction_bottom_at": "zone-boundary point k = (0.5, 0, −0.5)", "least_direct_gap_eV": 2.35, "least_direct_gap_at": "zone-boundary point k = (0.5, 0, 0)", "band_gap_with_spin_orbit_eV": 2.18, "least_direct_gap_with_spin_orbit_eV": 2.19}, "ground_state": {"method": "r²SCAN", "program": "dft", "energy_above_hull_meV_per_atom": 24, "band_gap_eV": 1.82, "band_gap_with_spin_orbit_eV": 1.67, "magnetic_order": "none"}, "notes_on_the_results": {"notes": ["The remaining notes are on the crystal's structure and ground state.", "The crystal lies 24 meV per atom above another structure of this formula, one built by analogy with a form of BaPbO₃, in space group I4/mcm."]}, "run_times": {"this_property": ["HSE06 single point with band energies, 2 runs (10 atoms): 23 s (24 k-points, bands at 1 k-point) and 24 s (54 k-points, bands at 3 k-points) on 16 vCPUs (Intel Xeon).", "HSE06+SOC single point with band energies (10 atoms, 24 k-points, bands at 1 k-point): 3.0 min on 16 vCPUs (Intel Xeon).", "Together these used 61 vCPU-minutes."]}}